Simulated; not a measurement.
{"material": "Pbam Ca₂SnO₄(010) on I-42d AgAlTe₂(103)", "family": "junctions of semiconductors and insulators", "design": {"substrate": "AgAlTe2", "film": "Ca2SnO4", "fit": 1}, "method": "One abrupt interface between two stoichiometric slabs in vacuum, at 0 K, with the film strained to the substrate. Indices are on the axes of each space group's standard setting. Each crystal was relaxed beforehand in r²SCAN+rVV10 in VASP. The learned potential PET-MAD ranked its faces and endings, and with D3 chose the arrangement, and but for magnetic metals and some other magnets set the film's thinning and inner displacements and each slab's far face, which DFT holds as they are. r²SCAN+rVV10 in our DFT code (PAW, 480 eV, dipole correction) relaxed up to 6 Å on each side of the interface, and the same atoms of each slab alone, for up to three pairs of endings. The values are those of the pair with the highest work of separation less the cost of its two cuts, which is the potential's less what the bare slabs gain in DFT. Band edges are those of the unstrained bulk crystals in HSE06, plus any spin–orbit shift from r²SCAN in VASP, lined up by the atoms' potentials in each slab's middle, and followed to the interface along any field there.", "check_against_measurements": {"summary": "The valence offsets were compared with published measurements on 103 pairs, whatever face was measured, and the conduction offsets on 40, many of them derived from measured gaps. They were 0.91 and 0.93 eV off (root mean square). Half of the valence offsets were within 0.38 eV, but 19 missed by over 1 eV, and the worst by 3.9 eV. Sorted afterwards, those with a face that is said to be made neutral by a partly filled plane, or with a warning of a field, did no better than predicting no change, and those with a gap of over 6 eV were about 1.2 eV off. The work and the dipole are unchecked. About a fifth of the library was added after this comparison: most of its magnets, ordered alloys and semimetals, every crystal of over 24 atoms, and those with Pr, Nd or a noble gas.", "properties": {"valence offset": {"bar": "missed, with a mean error in a change of 0.92 eV, against a bar of 0.35 and 1.76 for predicting no change", "least_change_taken_as_resolved": "0.95 eV"}, "conduction offset": {"bar": "missed, with a mean error in a change of 0.70 eV, against a bar of 0.35 and 1.42 for predicting no change", "least_change_taken_as_resolved": "0.95 eV"}}}, "known_limit": "Our DFT code often warns that a k-mesh, which is shifted off Γ, lacks the crystal's symmetry. For 107 bulk crystals with that warning, the HSE06 gaps were within 0.1 eV of VASP's. Its effect on the slabs is untested.", "warnings": ["Nothing tests how far the two crystals would react in time, or whether this interface could be grown. Other faces, endings or oxygen contents can give very different values."], "caution": "Some of these results are doubtful; see the notes after them.", "substrate": {"formula": "AgAlTe2", "space_group": "I-42d", "lattice_lengths_A": [6.338, 6.338, 12.03], "face": "(103)", "cells_in_the_ending": 1, "outer_planes_before_relaxing": "Te, Al at 0.5 Å, Te at 0.9 Å, Al at 1.3 Å", "on_the_relaxed_bare_face": "each element's outermost atom lies at a depth of 0.0 Å for Te, 1.4 Å for Al and 2.3 Å for Ag", "hse06_gap_eV": 1.96, "r2scan_rvv10_gap_without_spin_orbit_coupling_eV": 1.71, "spin_orbit_coupling_included": true, "bare_ionisation_energy_eV": 6.0, "bare_electron_affinity_eV": 4.03}, "film": {"formula": "Ca2SnO4", "space_group": "Pbam", "lattice_lengths_A": [5.748, 9.68, 3.268], "face": "(010)", "cells_in_the_ending": 1, "outer_planes_before_relaxing": "CaO, O at 1.4 Å, Sn at 1.9 Å, O at 2.3 Å", "on_the_relaxed_bare_face": "each element's outermost atom lies at a depth of 0.0 Å for O, 0.2 Å for Ca and 1.8 Å for Sn", "note": "The lattice lengths are the unstrained crystal's, and the bare levels the strained film's.", "hse06_gap_eV": 4.47, "r2scan_rvv10_gap_without_spin_orbit_coupling_eV": 3.46, "spin_orbit_coupling_included": true, "bare_ionisation_energy_eV": 5.82, "bare_electron_affinity_eV": 1.35}, "fit": "4 cells of Ca₂SnO₄(010) on 1 of AgAlTe₂(103), with [001] along [010], in 71.3 Å² and 160 atoms; the film is strained by −2.1% and −3.0% in the plane and +2.7% along its normal", "values": {"valence_offset_eV": -2.65, "conduction_offset_eV": -0.13, "work_of_separation_J_per_m2": 1.37, "shortest_distance_across_A": 1.82, "interface_dipole_eV": -2.82, "alignment": "between types I and II, as the two conduction edges are nearly level"}, "standard_errors": {}, "definitions": {"valence_offset_eV": "The film's valence edge less the substrate's.", "conduction_offset_eV": "The film's conduction edge less the substrate's.", "work_of_separation_J_per_m2": "The energy to part the interface into two relaxed slabs, with the film still strained.", "shortest_distance_across_A": "The shortest distance between an atom of the substrate and one of the film.", "interface_dipole_eV": "How far joining raises the film's levels against the substrate's, from where a common vacuum level puts them."}, "search": ["the learned potential PET-MAD, with D3's dispersion, relaxed 96 placings of 6 pairs of endings, and has a work of separation of 1.40 J/m² for this one", "AgAlTe₂ ends, before relaxing and in one cell of its face, in Te, Al at 0.5 Å, Te at 0.9 Å, Al at 1.3 Å", "Ca₂SnO₄ ends, before relaxing and in one cell of its face, in CaO, O at 1.4 Å, Sn at 1.9 Å, O at 2.3 Å"], "other_endings": ["in the same DFT with Ca₂SnO₄ ending in O, Sn at 0.5 Å, O at 1.0 Å, CaO at 2.3 Å, which ranks 0.18 J/m² behind: valence offset −2.47 eV, conduction offset +0.04 eV, dipole −0.50 eV and work of separation 1.11 J/m², with a bare ionisation energy of 7.97 eV for Ca₂SnO₄ and O–Al nearest across (its joined cell's furthest atom, of Te, moved 1.29 Å; less sure, for a rearranged joined cell)", "in the same DFT with Ca₂SnO₄ ending in CaO, CaO at 1.3 Å, O at 2.6 Å, which ranks 0.32 J/m² behind: valence offset −1.88 eV, conduction offset +0.63 eV, dipole −2.03 eV and work of separation 0.97 J/m², with a bare ionisation energy of 5.86 eV for Ca₂SnO₄ and O–Al nearest across (its joined cell's furthest atom, of Al, moved 0.68 Å)"], "bonding": "shortest distance across 1.82 Å (O–Al, the film's atom first); contacts within 1.17 times their covalent radii and 0.7 Å of both atoms' shortest: O–Al 4.2 per nm² at 1.82–1.86 Å, Ca–Te 8.4 per nm² at 3.13–3.41 Å", "structure": {"cell_A": [[6.338, 0.0, 0.0], [-3.169, 11.25, 0.0], [0.0, 0.0, 53.76]], "symbols": "Ag Te Ag Te Al Te Al Te Ag Te Ag Te Al Te Al Te Ag Te Ag Te Al Te Al Te Ag Te Ag Te Al Te Al Te Ag Te Ag Te Al Te Al Te Ag Te Ag Te Al Te Al Te O Ca O Sn O Ca O O Ca O Sn O Ca O O Ca O Sn O Ca O O Ca O Sn O Ca O O Ca O Sn O Ca O O Ca O Sn O Ca O O Ca O Sn O Ca O O Ca O Sn O Ca O O Ca O Sn O Ca O O Ca O Sn O Ca O O Ca O Sn O Ca O O Ca O Sn O Ca O O Ca O Sn O Ca O O Ca O Sn O Ca O O Ca O Sn O Ca O O Ca O Sn O Ca O", "substrate_atoms": 48, "positions_from_the_learned_potential_A": [[2.88, 10.66, 7.94], [1.03, 9.08, 6.96], [2.53, 7.13, 8.25], [1.5, 4.65, 7.5], [2.69, 3.05, 8.97], [1.83, 0.6, 9.02], [0.07, 9.59, 9.27], [-1.55, 7.55, 9.82], [0.35, 5.37, 9.92], [4.67, 3.34, 10.6], [-0.09, 1.05, 11.03], [1.58, 10.01, 11.4], [3.22, 8.01, 11.87], [1.71, 5.9, 12.3], [3.17, 3.75, 12.73], [1.58, 1.72, 13.22], [-0.0, 10.72, 13.57], [-1.71, 8.57, 14.0], [-0.0, 6.43, 14.42], [4.75, 4.18, 14.77], [0.0, 2.15, 15.27], [4.88, 0.0, 15.69], [3.17, 9.11, 16.11], [1.58, 7.08, 16.61], [3.17, 4.82, 16.96], [1.46, 2.68, 17.39], [3.17, 0.54, 17.81], [-1.58, 9.54, 18.16], [-0.0, 7.5, 18.66], [-1.46, 5.36, 19.08], [0.0, 3.22, 19.5], [4.75, 1.18, 20.0], [3.17, 10.18, 20.35], [1.46, 8.04, 20.77], [3.17, 5.89, 21.2], [1.63, 3.6, 21.54], [3.29, 1.61, 22.14], [-1.47, 10.78, 22.37], [-0.08, 8.63, 22.83], [-1.37, 6.35, 23.41], [0.06, 3.63, 23.79], [4.24, 2.16, 24.48], [0.1, 0.6, 24.51], [1.74, 9.1, 24.67], [2.74, 6.78, 24.57], [1.53, 4.93, 25.84], [2.78, 1.04, 27.81], [-1.34, 10.58, 26.24], [-1.87, 10.67, 46.8], [2.89, 0.82, 46.59], [-0.28, 8.38, 45.44], [-1.86, 9.72, 45.02], [-0.28, 11.02, 44.47], [-0.28, 7.31, 43.19], [-1.86, 8.97, 43.11], [1.3, 0.54, 41.93], [-0.28, 10.12, 41.83], [-0.28, 8.22, 40.5], [-1.86, 6.91, 40.04], [-0.28, 11.22, 39.59], [-0.28, 9.33, 38.26], [-1.86, 7.65, 38.14], [-1.86, 10.46, 36.98], [2.89, 0.89, 36.86], [-0.28, 8.41, 35.53], [-1.86, 9.72, 35.08], [-0.28, 11.04, 34.62], [-0.28, 7.3, 33.27], [-1.86, 9.01, 33.18], [1.31, 0.56, 32.02], [-0.29, 10.06, 31.85], [-0.29, 8.11, 30.77], [-1.82, 6.91, 30.1], [2.86, 0.19, 29.45], [-0.2, 7.67, 26.92], [-1.9, 7.54, 28.22], [1.3, 5.05, 46.8], [2.89, 6.44, 46.59], [2.89, 2.76, 45.44], [1.3, 4.09, 45.02], [2.89, 5.39, 44.47], [2.89, 1.68, 43.19], [1.3, 3.35, 43.11], [1.3, 6.16, 41.93], [2.89, 4.49, 41.83], [2.89, 2.6, 40.5], [1.31, 1.28, 40.04], [2.89, 5.6, 39.59], [2.89, 3.7, 38.26], [1.31, 2.02, 38.14], [1.3, 4.84, 36.98], [2.89, 6.52, 36.86], [2.89, 2.79, 35.53], [1.3, 4.1, 35.08], [2.89, 5.41, 34.62], [2.89, 1.67, 33.35], [1.29, 3.32, 33.18], [1.31, 6.17, 32.02], [2.89, 4.53, 31.98], [2.88, 2.66, 30.6], [1.25, 1.37, 30.2], [2.88, 5.6, 29.82], [2.88, 3.97, 28.49], [1.46, 2.2, 28.25], [1.3, 10.67, 46.8], [6.06, 0.82, 46.59], [2.89, 8.38, 45.44], [1.3, 9.72, 45.02], [2.89, 11.02, 44.47], [2.89, 7.31, 43.19], [1.3, 8.97, 43.11], [4.47, 0.54, 41.93], [2.89, 10.12, 41.83], [2.89, 8.22, 40.5], [1.31, 6.91, 40.04], [2.89, 11.22, 39.59], [2.89, 9.33, 38.26], [1.31, 7.65, 38.14], [1.3, 10.46, 36.98], [6.06, 0.89, 36.86], [2.89, 8.41, 35.53], [1.3, 9.72, 35.08], [2.89, 11.04, 34.62], [2.9, 7.31, 33.28], [1.3, 9.01, 33.17], [4.44, 0.55, 32.0], [2.88, 10.11, 31.92], [2.95, 8.24, 30.64], [1.31, 6.98, 30.12], [6.05, 0.07, 29.69], [3.03, 9.27, 28.41], [1.34, 7.87, 28.34], [4.47, 5.05, 46.8], [-0.28, 6.44, 46.59], [-0.28, 2.76, 45.44], [4.47, 4.09, 45.02], [-0.28, 5.39, 44.47], [-0.28, 1.68, 43.19], [4.47, 3.35, 43.11], [4.47, 6.16, 41.93], [-0.28, 4.49, 41.83], [-0.28, 2.6, 40.5], [4.47, 1.28, 40.04], [-0.28, 5.6, 39.59], [-0.28, 3.7, 38.26], [4.47, 2.02, 38.14], [4.47, 4.84, 36.98], [-0.28, 6.52, 36.86], [-0.28, 2.79, 35.53], [4.47, 4.1, 35.08], [-0.28, 5.41, 34.62], [-0.29, 1.67, 33.39], [4.49, 3.32, 33.18], [4.49, 6.14, 32.02], [-0.27, 4.51, 31.88], [-0.33, 2.69, 30.41], [4.47, 1.34, 30.17], [-0.24, 5.49, 29.58], [-0.3, 3.57, 28.21], [4.22, 2.11, 28.14]], "relaxed_positions_A": [[2.88, 10.66, 7.94], [1.03, 9.08, 6.96], [2.53, 7.13, 8.25], [1.5, 4.65, 7.5], [2.69, 3.05, 8.97], [1.83, 0.6, 9.02], [0.07, 9.59, 9.27], [-1.55, 7.55, 9.82], [0.35, 5.37, 9.92], [4.67, 3.34, 10.6], [-0.09, 1.05, 11.03], [1.58, 10.01, 11.4], [3.22, 8.01, 11.87], [1.71, 5.9, 12.3], [3.17, 3.75, 12.73], [1.58, 1.72, 13.22], [0.0, 10.72, 13.57], [-1.71, 8.57, 14.0], [0.0, 6.43, 14.42], [4.75, 4.18, 14.77], [0.0, 2.15, 15.27], [4.88, 0.0, 15.69], [3.17, 9.11, 16.11], [1.58, 7.08, 16.61], [3.17, 4.82, 16.96], [1.46, 2.68, 17.39], [3.17, 0.54, 17.81], [-1.58, 9.54, 18.16], [0.0, 7.5, 18.66], [-1.46, 5.36, 19.08], [0.0, 3.22, 19.5], [4.75, 1.18, 20.0], [3.17, 10.18, 20.35], [1.46, 8.04, 20.77], [3.17, 5.89, 21.2], [1.63, 3.6, 21.55], [3.31, 1.63, 22.14], [-1.46, 10.79, 22.36], [-0.09, 8.64, 22.82], [-1.36, 6.35, 23.4], [0.1, 3.57, 23.82], [4.24, 2.16, 24.5], [0.09, 0.58, 24.46], [1.75, 9.08, 24.66], [2.73, 6.75, 24.54], [1.52, 4.94, 25.87], [2.8, 1.04, 27.83], [-1.37, 10.61, 26.27], [-1.87, 10.68, 46.83], [2.88, 0.83, 46.62], [-0.29, 8.39, 45.46], [-1.87, 9.73, 45.04], [-0.29, 11.03, 44.5], [-0.29, 7.32, 43.21], [-1.87, 8.98, 43.14], [1.3, 0.55, 41.96], [-0.29, 10.13, 41.86], [-0.29, 8.23, 40.53], [-1.87, 6.92, 40.07], [-0.29, 11.23, 39.62], [-0.29, 9.34, 38.29], [-1.87, 7.66, 38.17], [-1.87, 10.47, 37.01], [2.88, 0.9, 36.89], [-0.29, 8.42, 35.56], [-1.87, 9.73, 35.1], [-0.29, 11.05, 34.65], [-0.29, 7.3, 33.28], [-1.87, 9.01, 33.21], [1.31, 0.55, 32.04], [-0.29, 10.06, 31.87], [-0.31, 8.1, 30.81], [-1.85, 6.91, 30.12], [2.88, 0.19, 29.48], [-0.23, 7.67, 26.92], [-1.92, 7.56, 28.25], [1.29, 5.06, 46.83], [2.88, 6.45, 46.62], [2.88, 2.77, 45.46], [1.3, 4.1, 45.04], [2.88, 5.4, 44.5], [2.88, 1.69, 43.21], [1.3, 3.36, 43.14], [1.3, 6.17, 41.96], [2.88, 4.5, 41.86], [2.88, 2.61, 40.53], [1.3, 1.29, 40.07], [2.88, 5.61, 39.62], [2.88, 3.71, 38.29], [1.3, 2.03, 38.17], [1.3, 4.85, 37.01], [2.88, 6.53, 36.89], [2.88, 2.8, 35.56], [1.3, 4.11, 35.1], [2.88, 5.42, 34.65], [2.89, 1.67, 33.34], [1.28, 3.33, 33.21], [1.29, 6.17, 32.04], [2.88, 4.53, 32.0], [2.89, 2.65, 30.65], [1.27, 1.37, 30.22], [2.85, 5.6, 29.85], [2.91, 3.98, 28.5], [1.49, 2.21, 28.29], [1.29, 10.68, 46.83], [6.05, 0.83, 46.62], [2.88, 8.39, 45.46], [1.3, 9.73, 45.04], [2.88, 11.03, 44.5], [2.88, 7.32, 43.21], [1.3, 8.98, 43.14], [4.47, 0.55, 41.96], [2.88, 10.13, 41.86], [2.88, 8.23, 40.53], [1.3, 6.92, 40.07], [2.88, 11.23, 39.62], [2.88, 9.34, 38.29], [1.3, 7.66, 38.17], [1.3, 10.47, 37.01], [6.05, 0.9, 36.89], [2.88, 8.42, 35.56], [1.3, 9.73, 35.1], [2.88, 11.05, 34.65], [2.89, 7.31, 33.28], [1.3, 9.01, 33.21], [4.45, 0.55, 32.03], [2.88, 10.11, 31.94], [2.92, 8.24, 30.66], [1.28, 6.97, 30.13], [6.05, 0.06, 29.73], [2.99, 9.27, 28.42], [1.3, 7.87, 28.37], [4.46, 5.06, 46.83], [-0.29, 6.45, 46.62], [-0.29, 2.77, 45.46], [4.47, 4.1, 45.04], [-0.29, 5.4, 44.5], [-0.29, 1.69, 43.21], [4.47, 3.36, 43.14], [4.47, 6.17, 41.96], [-0.29, 4.5, 41.86], [-0.29, 2.61, 40.53], [4.47, 1.29, 40.07], [-0.29, 5.61, 39.62], [-0.29, 3.71, 38.29], [4.47, 2.03, 38.17], [4.47, 4.85, 37.01], [-0.29, 6.53, 36.89], [-0.29, 2.8, 35.56], [4.47, 4.11, 35.1], [-0.29, 5.42, 34.65], [-0.29, 1.67, 33.39], [4.48, 3.33, 33.22], [4.48, 6.14, 32.04], [-0.28, 4.51, 31.9], [-0.31, 2.69, 30.45], [4.48, 1.35, 30.19], [-0.27, 5.49, 29.61], [-0.27, 3.55, 28.21], [4.25, 2.11, 28.18]], "largest_force_eV_per_A": 0.052}, "notes_on_the_results": {"warnings": ["The joined cell has rearranged, moving an atom of Al in AgAlTe₂ by 2.3 Å and an atom of Ca in Ca₂SnO₄ by 2.2 Å, and another search could end elsewhere.", "The crystals have begun to react or mix, and the values include that. These atoms have lost at least half of their shortest bonds to their own crystal, and are bonded to the other: 1 Al of AgAlTe₂ (from Te to O) and 1 Ca of Ca₂SnO₄ (from O to Te)."]}, "run_times": ["structure search with the learned potential PET-MAD and D3 (160 atoms): 525 s on 16 vCPUs (Intel Xeon).", "r²SCAN+rVV10 potentials and edges of a bulk crystal in our DFT code, 2 runs (8 to 14 atoms): 5 to 17 s each on 16 vCPUs (AMD EPYC, Intel Xeon).", "HSE06 band edges of a bulk crystal in our DFT code, 2 runs (8 to 14 atoms): 13 to 17 s each on 16 vCPUs (AMD EPYC).", "r²SCAN+rVV10 relaxation of a slab in our DFT code, 7 runs (48 to 160 atoms): 61 to 1,875 s each on 16 vCPUs (AMD EPYC, Intel Xeon).", "r²SCAN+rVV10 single point of a slab in our DFT code, 7 runs (48 to 160 atoms): 42 to 311 s each on 16 vCPUs (AMD EPYC, Intel Xeon)."]}